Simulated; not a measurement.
{"formula": "Sr3CdPdO6", "space_group": "R-3c", "property": "effective masses", "method": {"name": "r²SCAN without spin–orbit coupling or phonons, as the bare bands' conductivity masses, averaged over each edge's carriers at 300 K", "program": "The DFT code and BoltzTraP2 26.3.1"}, "notes": ["A carrier's mass is the harmonic mean over directions.", "The distance to the next band is the least at one k-point, among the states within 0.1 eV of the edge.", "Coordinates of k are in the reciprocal axes of the conventional cell.", "The remaining notes are on the crystal's structure and ground state.", "The gap of an oxide of Zn, Cd, In or tetravalent Sn in r²SCAN is often half the real one."], "caution": "Some of these results are doubtful; see the notes after them.", "values": {"electron_mass_mₑ": 4.7, "electron_masses_by_direction_mₑ": {"in the ab plane": 4.3, "along c": 5.7}, "electron_density_of_states_mass_mₑ": 8.0, "effective_density_of_conduction_states_at_300_K_per_cm3": 5.7e+20, "conduction_bottom_at": "Γ", "distance_to_the_next_conduction_band_eV": 0.0, "hole_mass_mₑ": 2.3, "hole_masses_by_direction_mₑ": {"in the ab plane": 4.2, "along c": 1.2}, "hole_density_of_states_mass_mₑ": 5.0, "effective_density_of_valence_states_at_300_K_per_cm3": 2.8e+20, "valence_top_at": "zone-boundary point k = (0.5, 0.5, 0)", "distance_to_the_next_valence_band_eV": 0.13}, "structure": {"cell": {"a": 9.637, "c": 11.576}, "sites": [["Sr", "18e", 0.3649, 0, 0.25], ["Cd", "6a", 0, 0, 0.25], ["Pd", "6b", 0, 0, 0], ["O", "36f", 0.0227, 0.1788, 0.395]], "relaxed_in": "r²SCAN", "starting_structure": "a guess, made by putting other elements into another crystal's structure, and relaxing or resizing it with learned potentials"}, "ground_state": {"method": "r²SCAN", "program": "dft", "energy_above_hull_meV_per_atom": 0, "magnetic_order": "none"}, "notes_on_the_results": {"notes": ["Two bands meet at the conduction bottom, to within 5 meV."], "on_the_method": {"known_error": "We have no test on bands as narrow as its electrons', whose masses depend strongly on the functional, and whose real carriers often hop as small polarons."}}, "run_times": {"this_property": ["r²SCAN single point with band energies (22 atoms, 32 k-points, bands at 28 k-points): 26 s on 4 vCPUs (Intel Xeon).", "r²SCAN single point with band energies, 4 runs (22 atoms, 32 k-points): from 26 s (bands at 260 k-points) to 59 s (bands at 320 k-points) on 16 vCPUs (Intel Xeon), summing to 2.8 min.", "BoltzTraP2, band interpolation and Boltzmann transport (22 atoms, 8 bands, 428 irreducible k-points): 5 s on 4 vCPUs (AMD EPYC).", "Together these used 47 vCPU-minutes."]}}